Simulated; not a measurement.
{"material": "amorphous Si₆₅Y₃₅ oxynitride with 37% N", "family": "silicate, aluminate and oxynitride glasses", "design": {"Al": 0, "Mg": 0, "Sr": 0, "La": 0, "Y": 35, "Sc": 0, "Ta": 0, "Ti": 0, "nitrogen": 37}, "nominal_atomic_percent": {"Si": 25.59, "Y": 13.78, "O": 38.2, "N": 22.43}, "method": "One small cell of this glass, which a learned potential quenched from the melt. r²SCAN in the DFT code relaxed the atoms without spin, in a cell whose volume the potential had set, and HSE06 was run on the result. A gap lies between a cell's highest filled and lowest empty levels at Γ, so tail and defect states count. The formation energy is from the elements' crystals and O₂ and N₂ molecules, with no correction. The quench is many orders of magnitude faster than any real melt's, and the glass has no hydrogen or pores, so a deposited film may be denser or lighter. This composition may crystallise, unmix or lose nitrogen when it is really melted.", "check_against_measurements": "None of these values has been checked against measurements.", "atoms_in_the_cell": {"N": 18, "O": 31, "Si": 20, "Y": 12}, "shows_crystalline_order": false, "formation_energy_ev_per_atom": -2.507, "r2scan_gap_ev": 3.618, "hse06_gap_ev": 4.488, "relaxation": {"converged": true, "steps": 5, "energy_change_ev": -0.124, "largest_force_left_ev_per_angstrom": 0.058}, "structure_from_the_learned_potential": {"cubic_cell_side_angstrom": 10.167, "positions_angstrom": {"N": [[9.666, 5.553, 2.619], [6.556, 1.399, 5.326], [7.844, 7.235, 7.305], [5.888, 7.711, 9.317], [1.49, 9.836, 3.974], [4.481, 9.229, 0.489], [4.619, 9.817, 6.543], [9.917, 8.002, 3.91], [4.315, 1.313, 8.706], [7.727, 2.282, 3.161], [9.25, 0.506, 4.977], [6.146, 3.895, 1.232], [2.949, 7.254, 9.17], [1.954, 4.331, 3.958], [5.124, 3.532, 3.92], [2.562, 7.049, 4.502], [9.252, 0.096, 2.252], [7.701, 6.311, 4.671]], "O": [[0.234, 8.038, 9.111], [8.249, 6.668, 10.094], [9.442, 0.599, 8.688], [2.215, 0.949, 6.658], [0.176, 2.69, 2.916], [7.344, 0.064, 7.494], [3.57, 4.136, 1.963], [4.599, 6.4, 1.198], [4.307, 2.479, 6.389], [1.021, 4.186, 0.937], [2.937, 1.964, 3.717], [9.68, 4.702, 8.514], [7.073, 0.175, 10.007], [2.419, 5.507, 6.643], [9.081, 2.993, 5.608], [4.878, 8.828, 3.416], [5.415, 1.314, 2.334], [7.05, 8.504, 1.57], [2.205, 9.822, 9.183], [7.453, 2.505, 8.723], [0.12, 5.75, 5.299], [5.331, 6.941, 5.841], [1.776, 2.974, 8.418], [1.251, 8.382, 6.312], [2.775, 1.189, 0.856], [6.38, 3.888, 6.383], [6.866, 5.134, 8.675], [6.951, 8.921, 5.36], [1.488, 8.343, 1.159], [9.087, 2.303, 0.673], [4.083, 4.592, 9.582]], "Si": [[1.705, 8.323, 9.721], [0.664, 4.302, 2.526], [4.349, 7.503, 10.093], [3.413, 3.471, 3.433], [9.098, 1.805, 2.196], [1.794, 5.604, 5.143], [3.747, 1.029, 7.112], [1.373, 8.275, 4.663], [6.237, 9.022, 0.258], [8.206, 1.857, 4.86], [3.592, 0.377, 9.859], [9.271, 6.369, 4.068], [4.675, 4.696, 0.915], [7.209, 6.73, 8.821], [6.112, 2.794, 2.554], [6.955, 7.279, 5.826], [6.236, 10.128, 6.282], [5.589, 2.87, 5.438], [9.946, 9.755, 3.713], [7.857, 0.963, 8.806]], "Y": [[9.53, 8.985, 7.297], [3.442, 7.727, 6.819], [1.145, 1.881, 5.112], [8.391, 4.368, 0.087], [6.772, 9.945, 3.199], [9.456, 7.864, 1.311], [5.428, 3.345, 8.41], [1.711, 4.963, 8.853], [4.731, 6.788, 3.652], [0.924, 1.788, 9.776], [3.349, 0.069, 2.661], [8.44, 4.774, 6.75]]}}, "structure_relaxed_by_dft": {"cubic_cell_side_angstrom": 10.167, "positions_angstrom": {"N": [[9.651, 5.546, 2.606], [6.56, 1.422, 5.369], [7.853, 7.212, 7.293], [5.905, 7.716, 9.323], [1.49, 9.846, 3.974], [4.488, 9.227, 0.502], [4.616, 9.812, 6.535], [9.926, 8.003, 3.878], [4.318, 1.309, 8.706], [7.721, 2.254, 3.184], [9.232, 0.494, 4.955], [6.138, 3.89, 1.253], [2.974, 7.261, 9.158], [1.938, 4.326, 3.955], [5.104, 3.517, 3.93], [2.569, 7.044, 4.486], [9.284, 0.103, 2.222], [7.667, 6.348, 4.63]], "O": [[0.265, 8.035, 9.102], [8.274, 6.708, 10.074], [9.436, 0.586, 8.728], [2.213, 0.93, 6.666], [0.183, 2.68, 2.897], [7.358, 0.04, 7.497], [3.549, 4.125, 1.963], [4.592, 6.395, 1.214], [4.3, 2.471, 6.41], [0.998, 4.169, 0.912], [2.941, 1.956, 3.709], [9.679, 4.709, 8.533], [7.04, 0.208, 9.982], [2.383, 5.484, 6.634], [9.081, 2.989, 5.614], [4.899, 8.801, 3.4], [5.431, 1.295, 2.366], [7.071, 8.544, 1.551], [2.22, 9.822, 9.183], [7.469, 2.517, 8.669], [0.106, 5.76, 5.283], [5.328, 6.95, 5.844], [1.762, 2.962, 8.473], [1.234, 8.358, 6.289], [2.804, 1.188, 0.868], [6.351, 3.929, 6.372], [6.863, 5.144, 8.692], [6.955, 8.928, 5.367], [1.511, 8.335, 1.152], [9.04, 2.348, 0.688], [4.084, 4.584, 9.594]], "Si": [[1.735, 8.328, 9.719], [0.646, 4.294, 2.503], [4.362, 7.506, 10.098], [3.402, 3.464, 3.435], [9.087, 1.811, 2.193], [1.781, 5.606, 5.133], [3.746, 1.013, 7.119], [1.381, 8.274, 4.642], [6.233, 9.046, 0.251], [8.201, 1.853, 4.878], [3.598, 0.373, 9.863], [9.251, 6.371, 4.055], [4.665, 4.686, 0.922], [7.221, 6.734, 8.818], [6.109, 2.789, 2.575], [6.952, 7.29, 5.823], [6.237, 10.13, 6.289], [5.571, 2.871, 5.455], [9.95, 9.763, 3.692], [7.855, 0.972, 8.789]], "Y": [[9.526, 8.981, 7.302], [3.452, 7.739, 6.816], [1.151, 1.845, 5.107], [8.395, 4.407, 0.102], [6.801, 9.944, 3.212], [9.48, 7.903, 1.275], [5.417, 3.329, 8.406], [1.706, 4.948, 8.852], [4.759, 6.783, 3.643], [0.923, 1.805, 9.864], [3.363, 0.054, 2.665], [8.433, 4.748, 6.787]]}}, "run_times": ["a learned potential's quench at 7 K/ps in LAMMPS, 4 melts to a run, 4 runs (399 to 401 atoms): 3,847 to 5,896 s each on 4 vCPUs (AMD EPYC, Intel Xeon).", "a learned potential's quench of 6 small cells in LAMMPS (76 atoms): 307 s on 4 vCPUs (Intel Xeon).", "r²SCAN relaxation, 6 runs (76 to 81 atoms): 19 to 51 s each on 16 vCPUs (AMD EPYC, Intel Xeon).", "r²SCAN single point, 6 runs (76 to 81 atoms): 5 to 9 s each on 16 vCPUs (AMD EPYC, Intel Xeon).", "HSE06 single point, 6 runs (76 to 81 atoms): 11 to 21 s each on 16 vCPUs (AMD EPYC)."]}